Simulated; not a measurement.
{"formula": "Fr2ZnSe2", "space_group": "Ibam", "property": "Bader charges", "method": {"name": "r²SCAN+rVV10, with Bader's analysis of the density", "program": "our DFT code", "known_error": "In our tests on over 100 crystals, our DFT code's and VASP's mean charges of an element differed by 0.01 e in the median, and by about 0.3 e at most, in perchlorates, where our DFT code's match a calculation with all the electrons."}, "notes": ["A Bader charge is not an oxidation state: in a salt it's usually smaller, and in an alloy it also counts how the atoms share the space.", "Our own script averages the atoms' charges, and gives any maximum of the density on a bond between two like atoms of a non-metal or metalloid to those atoms.", "The values leave out spin–orbit coupling.", "The remaining notes are on the crystal's structure and ground state.", "Nearly all the compounds of Fr from which the hull is built are copies of like elements' compounds, so a missing competing phase is likelier than usual.", "The gap in r²SCAN+rVV10 is typically 20 to 30% too narrow, by our tests."], "structure": {"cell": {"a": 7.497, "b": 14.561, "c": 6.671}, "sites": [["Fr", "8j", 0.1693, 0.351, 0], ["Zn", "4a", 0, 0, 0.25], ["Se", "8j", 0.1721, 0.0929, 0]], "relaxed_in": "r²SCAN+rVV10", "starting_structure": "a guess, made by putting other elements into another crystal's structure, with its cell estimated from like compounds, by learned potentials and a fit to DFT's volumes"}, "values": {"mean_charges_e": {"Fr": 0.77, "Zn": 0.75, "Se": -1.15}, "mean_basin_volumes_Å3": {"Fr": 44.1, "Zn": 13.9, "Se": 39.7}}, "ground_state": {"method": "r²SCAN+rVV10", "program": "our DFT code", "energy_above_hull_meV_per_atom": 0, "magnetic_order": "none"}, "run_times": {"this_property": ["Our DFT code, r²SCAN+rVV10 single point with Bader charges (10 atoms, 120 k-points): 30 s on 4 vCPUs (AMD EPYC)."]}}